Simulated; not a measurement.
{"material": "amorphous Ge₃₃Si₁₉Se₄₈", "family": "chalcogenide glasses", "design": {"Ge": 33, "As": 0, "Sb": 0, "Si": 19, "Ga": 0, "chalcogens": {"Se": 100}}, "nominal_atomic_percent": {"Ge": 33, "Si": 19, "Se": 48.0}, "method": "One small cell of this glass, which a learned potential quenched from the melt. r²SCAN-D3 in the DFT code relaxed the atoms without spin, in a cell whose volume the potential had set, and HSE06 was run on the result. A gap lies between a cell's highest filled and lowest empty levels at Γ. The gap without tail states leaves about four orbitals per hundred atoms out of each band. The formation energy is from the elements' crystals, with no correction. The quench is many orders of magnitude faster than any real melt's, and the glass has no hydrogen or pores, so a deposited film may be denser or lighter. This composition may crystallise or unmix when it is really melted. In tests r²SCAN-D3 lowered the potential's resting cells by 20 to 75 meV/atom, so the potential's structures are approximate.", "check_against_measurements": "None of these values has been checked against measurements.", "atoms_in_the_cell": {"Ge": 26, "Se": 38, "Si": 15}, "shows_crystalline_order": false, "formation_energy_ev_per_atom": -0.145, "r2scan_gap_ev": 0.619, "r2scan_gap_without_tail_states_ev": 1.439, "hse06_gap_ev": 0.948, "hse06_gap_without_tail_states_ev": 1.809, "relaxation": {"converged": true, "steps": 29, "energy_change_ev": -2.999, "largest_force_left_ev_per_angstrom": 0.059}, "structure_from_the_learned_potential": {"cubic_cell_side_angstrom": 13.02, "positions_angstrom": {"Ge": [[4.323, 3.01, 5.613], [2.551, 0.327, 8.364], [9.185, 8.686, 9.492], [1.224, 9.565, 8.776], [10.717, 11.76, 10.015], [1.098, 5.586, 2.274], [5.541, 6.583, 6.973], [3.604, 5.472, 2.75], [1.886, 7.173, 8.397], [1.283, 3.657, 7.87], [1.433, 9.508, 1.585], [3.387, 3.962, 9.311], [7.179, 8.418, 7.738], [2.07, 9.805, 11.108], [1.662, 11.304, 7.082], [2.02, 7.264, 11.88], [9.044, 2.189, 3.447], [12.583, 12.136, 6.014], [1.276, 11.393, 12.927], [10.819, 2.616, 11.255], [5.683, 1.791, 2.398], [10.76, 10.444, 6.635], [0.123, 6.087, 4.521], [0.102, 3.582, 1.105], [3.852, 5.583, 5.352], [1.645, 5.681, 6.42]], "Se": [[12.326, 8.358, 4.698], [8.349, 10.613, 10.819], [3.693, 5.47, 12.785], [6.221, 11.614, 0.903], [3.71, 8.748, 1.5], [0.119, 0.53, 9.268], [0.322, 7.431, 0.753], [2.599, 0.282, 0.594], [8.994, 8.36, 5.995], [11.493, 1.538, 6.184], [12.792, 11.837, 3.671], [0.707, 6.089, 10.194], [7.451, 3.879, 2.641], [5.72, 0.796, 4.88], [11.646, 9.592, 8.866], [10.431, 4.235, 0.057], [8.58, 1.308, 10.761], [9.221, 12.021, 7.893], [12.117, 12.42, 12.768], [9.861, 7.406, 11.416], [7.414, 5.04, 6.866], [10.718, 3.896, 9.227], [6.15, 10.43, 6.839], [9.541, 9.742, 1.262], [5.177, 2.002, 12.29], [2.728, 10.103, 5.242], [11.001, 5.082, 4.989], [8.679, 11.633, 4.093], [6.461, 8.876, 3.397], [7.054, 4.893, 10.731], [4.378, 10.445, 11.005], [12.894, 2.202, 3.049], [2.171, 1.887, 6.327], [5.2, 2.519, 8.437], [9.324, 1.02, 1.384], [4.227, 6.359, 9.093], [3.588, 2.989, 3.044], [6.53, 7.947, 12.798]], "Si": [[3.388, 3.459, 11.734], [7.234, 2.933, 11.886], [11.146, 2.938, 4.291], [9.334, 1.1, 6.941], [12.818, 1.167, 11.428], [0.872, 9.844, 3.921], [7.624, 10.441, 2.251], [8.583, 3.069, 0.766], [7.06, 3.815, 8.714], [7.509, 9.881, 5.124], [1.589, 2.148, 12.64], [7.983, 0.769, 5.012], [8.966, 2.531, 8.779], [8.544, 8.946, 12.397], [5.147, 9.764, 0.023]]}}, "structure_relaxed_by_dft": {"cubic_cell_side_angstrom": 13.02, "positions_angstrom": {"Ge": [[4.215, 3.127, 5.592], [2.654, 0.361, 8.345], [9.317, 8.303, 9.585], [1.345, 9.716, 8.594], [10.834, 11.664, 9.862], [1.502, 5.602, 2.218], [5.317, 6.689, 7.277], [4.055, 5.471, 2.444], [1.777, 7.139, 8.355], [1.153, 3.595, 7.954], [1.471, 9.531, 1.477], [3.332, 3.857, 9.329], [6.644, 8.672, 8.164], [2.008, 9.733, 11.02], [1.68, 11.486, 6.865], [2.063, 7.19, 11.843], [9.027, 2.307, 3.562], [12.402, 12.065, 5.89], [1.254, 11.368, 12.773], [10.974, 2.658, 11.375], [5.652, 1.817, 2.519], [10.646, 10.303, 6.49], [0.395, 6.072, 4.462], [0.299, 3.833, 0.844], [4.043, 5.688, 5.385], [1.801, 5.55, 6.452]], "Se": [[12.542, 8.366, 4.641], [8.56, 10.455, 10.803], [4.144, 5.037, 12.8], [6.218, 11.504, 0.832], [3.703, 8.631, 1.266], [0.212, 0.4, 9.28], [0.376, 7.431, 0.854], [2.589, 0.112, 0.727], [8.37, 8.45, 6.328], [11.6, 1.575, 6.041], [12.696, 11.819, 3.528], [0.44, 6.255, 10.119], [7.426, 3.906, 2.485], [5.866, 1.295, 5.093], [11.799, 9.539, 8.711], [10.198, 4.045, 0.159], [8.864, 1.26, 10.804], [9.161, 11.972, 7.726], [12.07, 12.378, 12.676], [10.048, 7.348, 11.73], [7.458, 5.488, 7.291], [10.849, 3.884, 9.299], [5.684, 10.674, 6.992], [9.424, 9.625, 1.535], [5.212, 1.453, 11.842], [2.826, 10.331, 5.055], [11.138, 5.147, 4.758], [8.102, 11.639, 4.171], [6.15, 8.829, 3.538], [7.121, 4.685, 10.789], [4.343, 10.454, 10.891], [12.973, 2.282, 2.783], [2.16, 1.906, 6.332], [5.234, 2.559, 8.312], [8.984, 0.808, 1.6], [4.031, 6.307, 9.382], [3.545, 3.013, 3.058], [6.599, 7.939, 12.655]], "Si": [[3.563, 3.168, 11.698], [7.118, 2.659, 11.784], [11.284, 3.032, 4.024], [9.434, 1.082, 6.907], [12.982, 1.114, 11.461], [0.958, 9.955, 3.81], [7.43, 10.338, 2.408], [8.382, 2.797, 0.695], [7.119, 3.782, 8.685], [7.018, 9.964, 5.326], [1.72, 2.068, 12.796], [7.911, 2.293, 5.619], [9.109, 2.503, 8.756], [8.677, 8.915, 12.53], [5.154, 9.714, 12.889]]}}, "run_times": ["a learned potential's quench at 0.5 K/ps in LAMMPS, 4 melts to a run, 4 runs (400 atoms): 5,971 to 6,049 s each on 4 vCPUs (AMD EPYC).", "a learned potential's quench of 6 small cells in LAMMPS (79 atoms): 256 s on 4 vCPUs (AMD EPYC).", "r²SCAN-D3 relaxation, 6 runs (79 atoms): 85 to 269 s each on 16 vCPUs (AMD EPYC, Intel Xeon).", "r²SCAN-D3 single point, 6 runs (79 atoms): 10 to 18 s each on 16 vCPUs (AMD EPYC, Intel Xeon).", "HSE06 single point, 6 runs (79 atoms): 24 to 46 s each on 16 vCPUs (AMD EPYC)."]}